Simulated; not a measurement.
{"material": "Immm CsO(011) on P6₃/mmc BaAgSb(0001)", "family": "junctions of semiconductors and insulators", "design": {"substrate": "BaAgSb", "film": "CsO", "fit": 1}, "method": "One abrupt interface between two stoichiometric slabs in vacuum, at 0 K, with the film strained to the substrate. Indices are on the axes of each space group's standard setting. Each crystal was relaxed beforehand in r²SCAN+rVV10 in VASP. The learned potential PET-MAD ranked its faces and endings, and with D3 chose the arrangement, and but for magnetic metals and some other magnets set the film's thinning and inner displacements and each slab's far face, which DFT holds as they are. r²SCAN+rVV10 in our DFT code (PAW, 480 eV, dipole correction) relaxed up to 6 Å on each side of the interface, and the same atoms of each slab alone, for up to three pairs of endings. The values are those of the pair with the highest work of separation less the cost of its two cuts, which is the potential's less what the bare slabs gain in DFT. Band edges are those of the unstrained bulk crystals in HSE06, plus any spin–orbit shift from r²SCAN in VASP, lined up by the atoms' potentials in each slab's middle, and followed to the interface along any field there.", "check_against_measurements": {"summary": "The valence offsets were compared with published measurements on 103 pairs, whatever face was measured, and the conduction offsets on 40, many of them derived from measured gaps. They were 0.91 and 0.93 eV off (root mean square). Half of the valence offsets were within 0.38 eV, but 19 missed by over 1 eV, and the worst by 3.9 eV. Sorted afterwards, those with a face that is said to be made neutral by a partly filled plane, or with a warning of a field, did no better than predicting no change, and those with a gap of over 6 eV were about 1.2 eV off. The work and the dipole are unchecked. About a fifth of the library was added after this comparison: most of its magnets, ordered alloys and semimetals, every crystal of over 24 atoms, and those with Pr, Nd or a noble gas.", "properties": {"valence offset": {"bar": "missed, with a mean error in a change of 0.92 eV, against a bar of 0.35 and 1.76 for predicting no change", "least_change_taken_as_resolved": "0.95 eV"}, "conduction offset": {"bar": "missed, with a mean error in a change of 0.70 eV, against a bar of 0.35 and 1.42 for predicting no change", "least_change_taken_as_resolved": "0.95 eV"}}}, "known_limit": "Our DFT code often warns that a k-mesh, which is shifted off Γ, lacks the crystal's symmetry. For 107 bulk crystals with that warning, the HSE06 gaps were within 0.1 eV of VASP's. Its effect on the slabs is untested.", "warnings": ["Nothing tests how far the two crystals would react in time, or whether this interface could be grown. Other faces, endings or oxygen contents can give very different values."], "caution": "Some of these results are doubtful; see the notes after them.", "substrate": {"formula": "BaAgSb", "space_group": "P6_3/mmc", "lattice_lengths_A": [4.844, 4.844, 9.208], "face": "(0001)", "cells_in_the_ending": 2, "outer_planes_before_relaxing": "Ba, Ag₂Sb₂ at 2.3 Å", "on_the_relaxed_bare_face": "each element's outermost atom lies at a depth of 0.0 Å for Ba, 1.7 Å for Sb and 1.8 Å for Ag", "hse06_gap_eV": 0.35, "r2scan_rvv10_gap_without_spin_orbit_coupling_eV": 0.26, "spin_orbit_coupling_included": true, "bare_ionisation_energy_eV": 1.1, "bare_electron_affinity_eV": 0.74}, "film": {"formula": "CsO", "space_group": "Immm", "lattice_lengths_A": [4.281, 6.384, 7.485], "face": "(011)", "cells_in_the_ending": 1, "outer_planes_before_relaxing": "Cs, O at 0.6 Å, O at 1.8 Å, Cs at 2.4 Å", "on_the_relaxed_bare_face": "each element's outermost atom lies at a depth of 0.0 Å for Cs and 0.8 Å for O", "note": "The lattice lengths are the unstrained crystal's, and the bare levels the strained film's.", "hse06_gap_eV": 3.23, "r2scan_rvv10_gap_without_spin_orbit_coupling_eV": 2.08, "spin_orbit_coupling_included": true, "bare_ionisation_energy_eV": 2.39, "bare_electron_affinity_eV": -0.84}, "fit": "4 cells of CsO(011) on 4 of BaAgSb(0001), with [100] along [01-10], in 81.3 Å² and 124 atoms; the film is strained by −1.5% and −2.0% in the plane and +2.8% along its normal", "values": {"valence_offset_eV": -2.05, "conduction_offset_eV": 0.82, "work_of_separation_J_per_m2": 0.59, "shortest_distance_across_A": 2.53, "interface_dipole_eV": -0.76, "alignment": "straddling (type I), with the lower conduction edge in BaAgSb and the higher valence edge in BaAgSb"}, "standard_errors": {}, "definitions": {"valence_offset_eV": "The film's valence edge less the substrate's.", "conduction_offset_eV": "The film's conduction edge less the substrate's.", "work_of_separation_J_per_m2": "The energy to part the interface into two relaxed slabs, with the film still strained.", "shortest_distance_across_A": "The shortest distance between an atom of the substrate and one of the film.", "interface_dipole_eV": "How far joining raises the film's levels against the substrate's, from where a common vacuum level puts them."}, "search": ["the learned potential PET-MAD, with D3's dispersion, relaxed 32 placings, and has a work of separation of 0.59 J/m² for this one", "BaAgSb(0001) is made neutral by a partly filled outer plane, and ends, before relaxing and in 2 cells of its face, in Ba, Ag₂Sb₂ at 2.3 Å", "CsO ends, before relaxing and in one cell of its face, in Cs, O at 0.6 Å, O at 1.8 Å, Cs at 2.4 Å"], "other_endings": [], "bonding": "shortest distance across 2.53 Å (O–Ba, the film's atom first); contacts within 1.17 times their covalent radii and 0.7 Å of both atoms' shortest: O–Ba 2.5 per nm² at 2.53–2.55 Å, Cs–Ag 6.2 per nm² at 3.88–4.43 Å, Cs–Sb 4.9 per nm² at 3.91–4.23 Å", "structure": {"cell_A": [[-7.266, -4.195, 0.0], [4.844, -8.39, 0.0], [0.0, 0.0, 56.0]], "symbols": "Ba Ag Sb Ag Sb Ba Ba Ag Sb Ag Sb Ba Ba Ag Sb Ag Sb Ba Ba Ag Sb Ag Sb Ba Ba Ag Sb Ag Sb Ba Ba Ag Sb Ag Sb Ba Ba Ag Sb Ag Sb Ba Ba Ag Sb Ag Sb Ba Ba Ag Sb Ag Sb Ba Ba Ag Sb Ag Sb Ba Cs O O Cs Cs O O Cs Cs O O Cs Cs O O Cs Cs O O Cs Cs O O Cs Cs O O Cs Cs O O Cs Cs O O Cs Cs O O Cs Cs O O Cs Cs O O Cs Cs O O Cs Cs O O Cs Cs O O Cs Cs O O Cs", "substrate_atoms": 60, "positions_from_the_learned_potential_A": [[2.3, -4.26, 7.12], [-0.05, -2.82, 9.18], [2.43, -9.78, 9.14], [-2.36, -6.95, 8.94], [-4.84, -5.59, 8.9], [-4.82, -8.38, 11.36], [-2.45, -4.21, 11.31], [-2.42, -1.4, 13.65], [-0.0, -2.8, 13.65], [-4.84, -5.59, 13.65], [-2.42, -6.99, 13.65], [2.42, -4.2, 15.95], [-2.42, -4.2, 15.95], [-0.0, -2.8, 18.26], [-2.42, -1.4, 18.26], [-2.42, -6.99, 18.26], [-4.84, -5.59, 18.26], [2.42, -4.2, 20.56], [-2.42, -4.2, 20.56], [-2.42, -1.4, 22.86], [-0.0, -2.8, 22.86], [-4.84, -5.59, 22.86], [-2.42, -6.99, 22.86], [2.4, -4.21, 25.2], [-2.42, -4.18, 25.15], [0.05, -2.78, 27.56], [-2.39, -1.39, 27.54], [-2.47, -7.01, 27.34], [-4.85, -5.61, 27.44], [-2.53, -4.22, 29.44], [4.73, -8.46, 7.12], [2.38, -7.02, 9.18], [0.01, -5.59, 9.14], [0.06, -11.15, 8.94], [-2.42, -9.79, 8.9], [-2.4, -12.57, 11.36], [-0.03, -8.4, 11.31], [-0.0, -5.59, 13.65], [2.42, -6.99, 13.65], [-2.42, -9.79, 13.65], [-0.0, -11.19, 13.65], [0.0, 0.0, 15.95], [-0.0, -8.39, 15.95], [2.42, -6.99, 18.26], [-0.0, -5.59, 18.26], [-0.0, -11.19, 18.26], [-2.42, -9.79, 18.26], [0.0, 0.0, 20.56], [-0.0, -8.39, 20.56], [-0.0, -5.59, 22.86], [2.42, -6.99, 22.86], [-2.42, -9.79, 22.86], [-0.0, -11.19, 22.86], [-0.01, -0.01, 25.21], [0.02, -8.39, 25.14], [2.49, -6.94, 27.56], [-0.01, -5.58, 27.41], [-4.87, -2.82, 27.38], [-2.42, -9.78, 27.44], [-0.01, -8.33, 29.34], [-2.96, -1.83, 48.88], [-1.46, -4.42, 48.1], [-0.33, -10.57, 47.01], [-3.72, -4.72, 46.32], [-0.31, -10.68, 43.82], [-3.66, -4.86, 43.13], [-3.17, -5.72, 41.99], [-2.28, -3.04, 41.31], [1.13, -8.97, 38.83], [-2.23, -3.15, 38.13], [-1.73, -4.01, 37.0], [-4.48, -3.42, 36.31], [-1.55, -4.21, 33.8], [-4.28, -3.51, 32.81], [-3.67, -4.25, 31.68], [2.15, -9.9, 31.57], [1.28, -4.98, 48.88], [2.78, -7.57, 48.1], [-0.94, -5.33, 47.01], [0.52, -7.86, 46.32], [-0.91, -5.44, 43.82], [0.58, -8.01, 43.13], [1.07, -8.87, 41.99], [1.96, -6.18, 41.31], [0.52, -3.73, 38.83], [2.01, -6.3, 38.13], [2.5, -7.16, 37.0], [-0.24, -6.57, 36.31], [2.44, -7.24, 33.87], [-0.37, -6.74, 32.85], [0.1, -7.58, 31.72], [1.26, -4.87, 31.04], [-6.6, -3.93, 48.88], [-5.1, -6.52, 48.1], [3.3, -8.47, 47.01], [-0.09, -2.62, 46.32], [3.32, -8.59, 43.82], [-0.03, -2.76, 43.13], [0.46, -3.62, 41.99], [-5.91, -5.13, 41.31], [-2.51, -11.07, 38.83], [-5.86, -5.25, 38.13], [-5.37, -6.11, 37.0], [-0.84, -1.33, 36.31], [-5.14, -6.13, 33.78], [-0.56, -1.49, 33.25], [-0.11, -2.39, 32.13], [-6.65, -4.0, 30.76], [-2.36, -7.08, 48.88], [-0.86, -9.67, 48.1], [-4.57, -7.42, 47.01], [-3.12, -9.96, 46.32], [-4.55, -7.54, 43.82], [-3.06, -10.1, 43.13], [-2.56, -10.96, 41.99], [-1.67, -8.28, 41.31], [-3.11, -5.83, 38.83], [-1.62, -8.39, 38.13], [-1.13, -9.25, 37.0], [-3.87, -8.67, 36.31], [-1.09, -9.5, 33.73], [-3.89, -8.89, 33.23], [-3.4, -9.83, 32.16], [-2.82, -7.31, 31.19]], "relaxed_positions_A": [[2.3, -4.26, 7.12], [-0.05, -2.82, 9.18], [2.43, -9.78, 9.14], [-2.36, -6.95, 8.94], [-4.84, -5.59, 8.9], [-4.82, -8.38, 11.36], [-2.45, -4.21, 11.31], [-2.42, -1.4, 13.65], [0.0, -2.8, 13.65], [-4.84, -5.59, 13.65], [-2.42, -6.99, 13.65], [2.42, -4.2, 15.95], [-2.42, -4.2, 15.95], [0.0, -2.8, 18.26], [-2.42, -1.4, 18.26], [-2.42, -6.99, 18.26], [-4.84, -5.59, 18.26], [2.42, -4.2, 20.56], [-2.42, -4.2, 20.56], [-2.42, -1.4, 22.86], [0.0, -2.8, 22.86], [-4.84, -5.59, 22.86], [-2.42, -6.99, 22.86], [2.41, -4.2, 25.19], [-2.42, -4.18, 25.12], [0.03, -2.77, 27.55], [-2.39, -1.38, 27.51], [-2.47, -7.01, 27.33], [-4.86, -5.61, 27.45], [-2.55, -4.21, 29.4], [4.73, -8.46, 7.12], [2.38, -7.02, 9.18], [0.01, -5.59, 9.14], [0.06, -11.15, 8.94], [-2.42, -9.79, 8.9], [-2.4, -12.57, 11.36], [-0.03, -8.4, 11.31], [0.0, -5.59, 13.65], [2.42, -6.99, 13.65], [-2.42, -9.79, 13.65], [0.0, -11.19, 13.65], [0.0, 0.0, 15.95], [0.0, -8.39, 15.95], [2.42, -6.99, 18.26], [0.0, -5.59, 18.26], [0.0, -11.19, 18.26], [-2.42, -9.79, 18.26], [0.0, 0.0, 20.56], [0.0, -8.39, 20.56], [0.0, -5.59, 22.86], [2.42, -6.99, 22.86], [-2.42, -9.79, 22.86], [0.0, -11.19, 22.86], [-0.01, -0.0, 25.2], [0.01, -8.39, 25.12], [2.47, -6.94, 27.51], [-0.01, -5.57, 27.43], [-4.88, -2.82, 27.38], [-2.43, -9.78, 27.49], [-0.0, -8.32, 29.32], [-2.94, -1.87, 48.85], [-1.44, -4.46, 48.06], [-0.31, -10.6, 46.98], [-3.7, -4.75, 46.28], [-0.29, -10.72, 43.78], [-3.64, -4.9, 43.09], [-3.15, -5.75, 41.96], [-2.26, -3.07, 41.27], [1.15, -9.01, 38.79], [-2.21, -3.18, 38.1], [-1.71, -4.04, 36.97], [-4.46, -3.46, 36.28], [-1.56, -4.25, 33.77], [-4.28, -3.49, 32.83], [-3.67, -4.23, 31.69], [2.17, -9.91, 31.57], [1.3, -5.02, 48.85], [2.8, -7.6, 48.06], [-0.92, -5.36, 46.98], [0.54, -7.9, 46.28], [-0.89, -5.48, 43.78], [0.6, -8.04, 43.09], [1.09, -8.9, 41.96], [1.98, -6.22, 41.27], [0.54, -3.76, 38.79], [2.03, -6.33, 38.1], [2.53, -7.19, 36.97], [-0.22, -6.61, 36.28], [2.44, -7.26, 33.83], [-0.36, -6.74, 32.86], [0.11, -7.59, 31.74], [1.26, -4.84, 31.06], [-6.58, -3.97, 48.85], [-5.08, -6.56, 48.06], [3.32, -8.51, 46.98], [-0.07, -2.66, 46.28], [3.34, -8.62, 43.78], [-0.01, -2.8, 43.09], [0.49, -3.66, 41.96], [-5.89, -5.17, 41.27], [-2.49, -11.11, 38.79], [-5.84, -5.28, 38.1], [-5.35, -6.14, 36.97], [-0.82, -1.36, 36.28], [-5.12, -6.13, 33.75], [-0.58, -1.51, 33.29], [-0.11, -2.41, 32.19], [-6.65, -3.98, 30.77], [-2.34, -7.11, 48.85], [-0.84, -9.7, 48.06], [-4.55, -7.46, 46.98], [-3.09, -10.0, 46.28], [-4.53, -7.57, 43.78], [-3.04, -10.14, 43.09], [-2.54, -11.0, 41.96], [-1.65, -8.32, 41.27], [-3.09, -5.86, 38.79], [-1.6, -8.43, 38.1], [-1.11, -9.29, 36.97], [-3.85, -8.7, 36.28], [-1.05, -9.51, 33.7], [-3.87, -8.89, 33.25], [-3.39, -9.82, 32.18], [-2.8, -7.32, 31.19]], "largest_force_eV_per_A": 0.078}, "notes_on_the_results": {"warnings": ["BaAgSb's bare levels, and so the dipole, are those of its partly filled plane, and may be far from a real surface's. So may the line-up, where the crystals hardly bond."]}, "run_times": ["structure search with the learned potential PET-MAD and D3 (124 atoms): 267 s on 16 vCPUs (AMD EPYC).", "r²SCAN+rVV10 potentials and edges of a bulk crystal in our DFT code, 2 runs (4 to 6 atoms): 6 to 12 s each on 16 vCPUs (AMD EPYC).", "HSE06 band edges of a bulk crystal in our DFT code, 2 runs (4 to 6 atoms): 8 to 11 s each on 16 vCPUs (AMD EPYC).", "r²SCAN+rVV10 relaxation of a slab in our DFT code, 3 runs (60 to 124 atoms): 71 to 476 s each on 16 vCPUs (Intel Xeon).", "r²SCAN+rVV10 single point of a slab in our DFT code, 3 runs (60 to 124 atoms): 44 to 510 s each on 16 vCPUs (AMD EPYC, Intel Xeon)."]}